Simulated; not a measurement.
{"formula": "Lu5Ge3O", "space_group": "P6_3/mcm", "property": "Bader charges", "method": {"name": "r²SCAN, with Bader's analysis of the density", "program": "our DFT code", "known_error": "In our tests on over 100 crystals, our DFT code's and VASP's mean charges of an element differed by 0.01 e in the median, and by about 0.3 e at most, in perchlorates, where our DFT code's match a calculation with all the electrons."}, "notes": ["Sites are numbered by element in the order of the structure's list, and are given only where an element's atoms differ by 0.05 e or more.", "A Bader charge is not an oxidation state: in a salt it's usually smaller, and in an alloy it also counts how the atoms share the space.", "Our own script averages the atoms' charges, and gives any maximum of the density on a bond between two like atoms of a non-metal or metalloid to those atoms.", "Electrons between the atoms, as in an electride, count as an atom's unless the density has a maximum there."], "structure": {"cell": {"a": 8.195, "c": 6.067}, "sites": [["Lu", "4d", "1/3", "2/3", 0], ["Lu", "6g", 0.2322, 0, 0.25], ["Ge", "6g", 0.6029, 0, 0.25], ["O", "2b", 0, 0, 0]], "relaxed_in": "r²SCAN", "starting_structure": "a guess, made by putting other elements into another crystal's structure, and relaxing or resizing it with learned potentials"}, "values": {"mean_charges_e": {"Lu": 1.55, "Ge": -2.08, "O": -1.5}, "charges_of_unlike_sites_e": {"Lu1": 1.39, "Lu2": 1.65}, "mean_basin_volumes_Å3": {"Lu": 15.1, "Ge": 29.3, "O": 12.8}}, "ground_state": {"method": "r²SCAN", "program": "our DFT code", "energy_above_hull_meV_per_atom": 0, "magnetic_order": "none"}, "run_times": {"this_property": ["Our DFT code, r²SCAN single point with Bader charges (18 atoms, 288 k-points): 3.2 min on 4 vCPUs (Intel Xeon)."]}}